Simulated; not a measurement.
{"formula": "MnB12H12", "space_group": "C2/m", "property": "magnetic ground state among collinear orders", "method": {"name": "r²SCAN+rVV10", "program": "dft", "known_error": "On insulators without a U in our tests, it told rightly whether a magnet has a net moment or is an antiferromagnet in 124 of 135, missed measured ordered moments by 0.4 μB on average, and gave an order to 9 of 22 that really have none. Its competing phases and elements may have used any of our builds. Put on one zero, their energies agreed within 0.13 meV per atom in nine of ten, but about one magnetic run in fifty ended in another state."}, "notes": ["The moments are spins alone, and a site's is that within a sphere whose radius is about 0.4 of its atom's shortest bond.", "Without a U, the gap in r²SCAN+rVV10 of a compound with moments on an open d shell can be several times too narrow."], "caution": "Some of these results are doubtful; see the notes after them.", "structure": {"cell": {"a": 10.737, "b": 7.074, "c": 11.486, "beta": 101.72}, "sites": [["Mn", "4i", 0.2376, 0, 0.1873], ["B", "4i", 0.0485, 0, 0.7974], ["B", "4i", 0.191, 0, 0.9088], ["B", "4i", 0.1955, 0, 0.6152], ["B", "4i", 0.3396, 0, 0.728], ["B", "8j", 0.0765, 0.1253, 0.6717], ["B", "8j", 0.147, 0.2006, 0.8191], ["B", "8j", 0.1905, 0.375, 0.1462], ["B", "8j", 0.2385, 0.1992, 0.7069], ["H", "4i", 0.0505, 0, 0.1682], ["H", "4i", 0.1816, 0, 0.0116], ["H", "4i", 0.1996, 0, 0.5128], ["H", "4i", 0.4411, 0, 0.7026], ["H", "8j", 0.0034, 0.2164, 0.3898], ["H", "8j", 0.1097, 0.2869, 0.0819], ["H", "8j", 0.1126, 0.3436, 0.8614], ["H", "8j", 0.228, 0.1566, 0.3356]], "relaxed_in": "r²SCAN+rVV10", "starting_structure": "a guess, made by putting other elements into another crystal's structure, and relaxing or resizing it with learned potentials"}, "values": {"magnetic_order": "antiferromagnetic", "kind_of_order_is_decided_in_this_method": true, "net_moment_μB_per_formula_unit": 0.0, "site_moments_μB": {"Mn": [3.93, -3.93]}, "list_of_orders_from_another_structure_or_filling": [{"order": "the ground state's order (spins opposed in half of the Mn–Mn pairs at 6.43 Å and half at 6.75 Å)", "energy_meV_per_magnetic_atom": -5.8}, {"order": "spins opposed in all of the Mn–Mn pairs at 6.43 Å and all at 6.75 Å", "energy_meV_per_magnetic_atom": -1.1}, {"order": "spins opposed in none of the Mn–Mn pairs at 6.43 Å and all at 6.75 Å", "energy_meV_per_magnetic_atom": -0.7}, {"order": "spins opposed in all of the Mn–Mn pairs at 6.43 Å and none at 6.75 Å", "energy_meV_per_magnetic_atom": -0.4}, {"order": "parallel spins", "energy_meV_per_magnetic_atom": 0}]}, "ground_state": {"method": "r²SCAN+rVV10", "program": "dft", "energy_above_hull_meV_per_atom": 0}, "notes_on_the_results": {"notes": ["By their coarse meshes of k-points, the list's energies can be several meV off.", "The runs in the list of orders had another structure, spin state or filling of the orbitals than the ground state, so their energies don't measure the coupling of its spins.", "The crystal's relaxation began in space group C2 with 50 atoms in the primitive cell, and ended within 0.03 Å of the higher symmetry of space group C2/m.", "Spins are opposed in half of the Mn–Mn pairs at 5.62 Å and in none at 5.97 Å. The spins form alternating (1 1 −1) layers, 5.5 Å apart. With its spins parallel, the net moment is 5.00 μB per formula unit, which counts the spin outside the spheres too.", "This is the lowest state found from 21 collinear starts. The list's distances and energies, per Mn, are from rougher runs with fewer k-points, on one structure from earlier in the search, far from the final one. With the two compared states relaxed and with the full k-points, this state lies 8.6 meV per Mn below parallel spins.", "Parallel spins gain 158 meV per Mn by a distortion that changes the crystal's symmetry, to which an opposed order led, and the comparison allows for that."]}}